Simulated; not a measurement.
{"formula": "MgRh3In2", "space_group": "P-3m1", "property": "Bader charges", "method": {"name": "r²SCAN, with Bader's analysis of the density", "program": "our DFT code", "known_error": "In our tests on over 100 crystals, our DFT code's and VASP's mean charges of an element differed by 0.01 e in the median, and by about 0.3 e at most, in perchlorates, where our DFT code's match a calculation with all the electrons."}, "notes": ["Sites are numbered by element in the order of the structure's list, and are given only where an element's atoms differ by 0.05 e or more.", "A Bader charge is not an oxidation state: in a salt it's usually smaller, and in an alloy it also counts how the atoms share the space.", "Our own script averages the atoms' charges, and gives any maximum of the density on a bond between two like atoms of a non-metal or metalloid to those atoms.", "Electrons between the atoms, as in an electride, count as an atom's unless the density has a maximum there."], "caution": "The crystal's structure or ground state is in some doubt; see the notes after the results.", "structure": {"cell": {"a": 4.482, "c": 5.473}, "sites": [["Mg", "1a", 0, 0, 0], ["Rh", "1b", 0, 0, 0.5], ["Rh", "2d", "1/3", "2/3", 0.172], ["In", "2d", "1/3", "2/3", 0.6776]], "relaxed_in": "r²SCAN", "starting_structure": "a guess, made by putting other elements into another crystal's structure, and relaxing or resizing it with learned potentials"}, "values": {"mean_charges_e": {"Mg": 1.61, "Rh": -0.93, "In": 0.58}, "charges_of_unlike_sites_e": {"Rh1": -0.86, "Rh2": -0.96}, "mean_basin_volumes_Å3": {"Mg": 5.3, "Rh": 19.8, "In": 15.3}}, "ground_state": {"method": "r²SCAN", "program": "our DFT code", "energy_above_hull_meV_per_atom": 0, "magnetic_order": "none"}, "notes_on_the_results": {"notes": ["The remaining notes are on the crystal's structure and ground state.", "Learned potentials relaxed some other structures of this formula and put them higher, and DFT didn't calculate them, so one may still be lower."]}, "run_times": {"this_property": ["Our DFT code, r²SCAN single point with Bader charges (6 atoms, 972 k-points): 15 s on 4 vCPUs (AMD EPYC)."]}}